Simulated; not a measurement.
{"formula": "Sr3Sc2TeO9", "space_group": "P-3m1", "property": "effective masses", "method": {"name": "r²SCAN without spin–orbit coupling or phonons, as the bare bands' conductivity masses, averaged over each edge's carriers at 300 K", "program": "The DFT code and BoltzTraP2 26.3.1", "known_error": "In our tests against HSE06 with spin–orbit coupling, r²SCAN's mean masses were 8% off for the electrons of 12 semiconductors and 13% off for the holes of nine, which were mostly too light."}, "notes": ["A carrier's mass is the harmonic mean over directions.", "The distance to the next band is the least at one k-point, among the states within 0.1 eV of the edge.", "The remaining notes are on the crystal's structure and ground state.", "The gap in r²SCAN is typically 20 to 30% too narrow, by our tests."], "structure": {"cell": {"a": 5.71, "c": 7.01}, "sites": [["Sr", "1a", 0, 0, 0], ["Sr", "2d", "1/3", "2/3", 0.3109], ["Sc", "2d", "1/3", "2/3", 0.8385], ["Te", "1b", 0, 0, 0.5], ["O", "3e", 0.5, 0, 0], ["O", "6i", 0.1582, 0.8418, 0.6572]], "relaxed_in": "r²SCAN", "starting_structure": "a guess, made by putting other elements into another crystal's structure, and relaxing or resizing it with learned potentials"}, "values": {"electron_mass_mₑ": 1.1, "electron_masses_by_direction_mₑ": {"in the ab plane": 1.1, "along c": 1.2}, "electron_density_of_states_mass_mₑ": 1.1, "effective_density_of_conduction_states_at_300_K_per_cm3": 3.1e+19, "conduction_bottom_at": "Γ", "distance_to_the_next_conduction_band_eV": 0.71, "hole_mass_mₑ": 1.6, "hole_masses_by_direction_mₑ": {"in the ab plane": 1.2, "along c": 5.6}, "hole_density_of_states_mass_mₑ": 1.9, "effective_density_of_valence_states_at_300_K_per_cm3": 6.6e+19, "valence_top_at": "A", "distance_to_the_next_valence_band_eV": 0.05}, "ground_state": {"method": "r²SCAN", "program": "dft", "energy_above_hull_meV_per_atom": 0, "magnetic_order": "none"}, "run_times": {"this_property": ["r²SCAN single point with band energies (15 atoms, 4×4×4 k-mesh, bands at 38 k-points): 11 s on 4 vCPUs (AMD EPYC).", "r²SCAN single point with band energies, 4 runs (15 atoms, 4×4×4 k-mesh): from 10 s (bands at 248 k-points) to 16 s (bands at 320 k-points) on 16 vCPUs (AMD EPYC), summing to 48 s.", "BoltzTraP2, band interpolation and Boltzmann transport (15 atoms, 4 bands, 479 irreducible k-points): 5 s on 4 vCPUs (AMD EPYC).", "Together these used 14 vCPU-minutes."]}}